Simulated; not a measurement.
{"material": "Pm-3m NdHg(100) on C2/m Ga₂O₃(100)", "family": "metals on semiconductors and insulators", "design": {"substrate": "Ga2O3", "film": "NdHg", "fit": 1}, "method": "One abrupt interface between two stoichiometric slabs in vacuum, at 0 K, with the film strained to the substrate. Indices are on the axes of each space group's standard setting. Each crystal was relaxed beforehand in r²SCAN+rVV10 in VASP. The learned potential PET-MAD ranked its faces and endings, and with D3 chose the arrangement, and but for magnetic metals and some other magnets set the film's thinning and inner displacements and each slab's far face, which DFT holds as they are. r²SCAN+rVV10 in our DFT code (PAW, 480 eV, dipole correction) relaxed up to 6 Å on each side of the interface, and the same atoms of each slab alone, for up to three pairs of endings. The values are those of the pair with the highest work of separation less the cost of its two cuts, which is the potential's less what the bare slabs gain in DFT. Band edges are those of the unstrained bulk crystals in HSE06, plus any spin–orbit shift from r²SCAN in VASP, lined up by the atoms' potentials in each slab's middle, and followed to the interface along any field there.", "check_against_measurements": {"summary": "The barriers were compared with published measurements on 249 pairs, whatever face was measured and with a pair's two barriers related by its measured gap, and were 0.45 eV off for electrons and 0.53 for holes (root mean square), with the largest misses on wide gaps. Their differences between two substrates under one metal beat predicting none, though for electrons only narrowly without the gaps of over 5 eV, but those between two metals on one substrate didn't: they were 0.44 eV off against 0.38, though 70% of those measured at 0.2 eV or more had the right sign. The works were compared with those of 62 pairs, mostly from liquid drops on ceramics or glass and then raised by 28% (the median by which the solid metals' calculated surface energies exceed their liquids' measured surface tensions), and were 0.76 J/m² too high on average, most of all on nitrides, SiC and diamond, and their differences were worse than predicting none (1.04 against 0.54 J/m²). The dipole is unchecked. Where two metals' barriers were calculated to differ by 0.65 eV or more, the measured difference was typically a third of that, so a ranking of metals is the calculation's, and may not hold in real contacts. The 25 electron barriers that were calculated at 0.6 eV or less, with 1.5 eV or more for holes, were 0.5 eV too low on average. About a fifth of the library was added after this comparison: most of its magnets, ordered alloys and semimetals, every crystal of over 24 atoms, and those with Pr, Nd or a noble gas. Eleven electron barriers with those metals, seven of them Cr's, were then 0.77 eV off, or 0.43 without Cr on BN, which was 2.2 eV too low. Three more were stopped unfinished.", "properties": {"electron barrier": {"bar": "missed, with an error in a change of substrate of 0.63 eV, against a bar of 0.40 and 1.31 for predicting no change", "least_change_taken_as_resolved": "0.65 eV"}, "hole barrier": {"bar": "missed, with an error in a change of substrate of 0.80 eV, against a bar of 0.40 and 1.71 for predicting no change", "least_change_taken_as_resolved": "0.8 eV"}}, "failed": {"a barrier's change between two metals on one substrate": "an error of 0.44 eV, against a bar of 0.40 and 0.38 for predicting no change", "work of separation": "an error in a change of 1.04 J/m², against a bar of 0.45 and 0.54 for predicting no change"}}, "known_limit": "Against measurements of liquid metals on crystals with a gap, this method's works of separation did worse than predicting no change. They are those of ideal, clean faces, and can be many times the measured ones, above all on diamond, SiC and nitrides. Our DFT code often warns that a k-mesh, which is shifted off Γ, lacks the crystal's symmetry. For 107 bulk crystals with that warning, the HSE06 gaps were within 0.1 eV of VASP's. Its effect on the slabs is untested.", "warnings": ["The 4f electrons of Nd are held in the core, as for a trivalent atom, by pslibrary's PAW files with an added f projector that was set by agreement with VASP.", "Nothing tests how far the two crystals would react in time, or whether this interface could be grown. Other faces, endings or oxygen contents can give very different values."], "caution": "Some of these results are doubtful; see the notes after them.", "substrate": {"formula": "Ga2O3", "space_group": "C2/m", "lattice_lengths_A": [12.235, 3.04, 5.807], "face": "(100)", "cells_in_the_ending": 1, "outer_planes_before_relaxing": "GaO₂, Ga at 1.0 Å, O₂ at 2.1 Å", "on_the_relaxed_bare_face": "each element's outermost atom lies at a depth of 0.0 Å for O and 0.3 Å for Ga", "hse06_gap_eV": 4.17, "r2scan_rvv10_gap_without_spin_orbit_coupling_eV": 2.97, "spin_orbit_coupling_included": true, "bare_ionisation_energy_eV": 8.13, "bare_electron_affinity_eV": 3.97}, "film": {"formula": "NdHg", "space_group": "Pm-3m", "lattice_lengths_A": [3.8, 3.8, 3.8], "face": "(100)", "cells_in_the_ending": 1, "outer_planes_before_relaxing": "Nd, Hg at 1.9 Å", "on_the_relaxed_bare_face": "each element's outermost atom lies at a depth of 0.0 Å for Nd and 1.7 Å for Hg", "note": "The lattice lengths are the unstrained crystal's, and the bare levels the strained film's.", "bare_work_function_eV": 3.22}, "fit": "5 cells of NdHg(100) on 4 of Ga₂O₃(100), with [02-1] along [021], in 70.6 Å² and 200 atoms; the film is strained by +1.2% and −3.4% in the plane and +2.1% along its normal", "values": {"electron_barrier_eV": -0.1, "hole_barrier_eV": 4.27, "work_of_separation_J_per_m2": 2.06, "shortest_distance_across_A": 2.2, "interface_dipole_eV": -0.64}, "standard_errors": {"electron_barrier_eV": 0.2, "hole_barrier_eV": 0.2, "interface_dipole_eV": 0.2}, "definitions": {"electron_barrier_eV": "The substrate's conduction edge less the Fermi level.", "hole_barrier_eV": "The Fermi level less the substrate's valence edge.", "work_of_separation_J_per_m2": "The energy to part the interface into two relaxed slabs, with the film still strained.", "shortest_distance_across_A": "The shortest distance between an atom of the substrate and one of the film.", "interface_dipole_eV": "How far joining raises the film's levels against the substrate's, from where a common vacuum level puts them.", "standard_errors": "Rough allowances for tied endings, a field in a slab, charge in r²SCAN's bands or a semimetal's gap on the k-mesh. They aren't statistical, and leave out the method's own error."}, "search": ["the learned potential PET-MAD, with D3's dispersion, relaxed 32 placings of 2 pairs of endings, and has a work of separation of 2.12 J/m² for this one", "Ga₂O₃ ends, before relaxing and in one cell of its face, in GaO₂, Ga at 1.0 Å, O₂ at 2.1 Å", "NdHg ends, before relaxing and in one cell of its face, in Nd, Hg at 1.9 Å", "the potential has no spin, and was given La in place of Nd"], "other_endings": [], "bonding": "shortest distance across 2.20 Å (Nd–O, the film's atom first); contacts within 1.17 times their covalent radii and 0.7 Å of both atoms' shortest: Nd–O 17.0 per nm² at 2.20–2.88 Å, Nd–Ga 2.8 per nm² at 2.94–3.03 Å", "structure": {"cell_A": [[6.079, 5.807, 0.0], [-6.079, 5.807, 0.0], [0.0, 0.0, 51.2]], "symbols": "O O Ga Ga O O Ga Ga O O O O Ga Ga O O Ga Ga O O O O Ga Ga O O Ga Ga O O O O Ga Ga O O Ga Ga O O O O Ga Ga O O Ga Ga O O O O Ga Ga O O Ga Ga O O O O Ga Ga O O Ga Ga O O O O Ga Ga O O Ga Ga O O O O Ga Ga O O Ga Ga O O O O Ga Ga O O Ga Ga O O O O Ga Ga O O Ga Ga O O O O Ga Ga O O Ga Ga O O O O Ga Ga O O Ga Ga O O O O Ga Ga O O Ga Ga O O O O Ga Ga O O Ga Ga O O O O Ga Ga O O Ga Ga O O Hg Nd Hg Nd Hg Nd Hg Nd Hg Nd Hg Nd Hg Nd Hg Nd Hg Nd Hg Nd Hg Nd Hg Nd Hg Nd Hg Nd Hg Nd Hg Nd Hg Nd Hg Nd Hg Nd Hg Nd", "substrate_atoms": 160, "positions_from_the_learned_potential_A": [[-1.52, 7.03, 6.5], [4.56, 4.52, 6.52], [3.04, 5.78, 6.78], [-1.52, 8.67, 7.38], [-3.04, 8.66, 8.44], [-3.04, 5.8, 8.67], [4.56, 5.77, 9.68], [-0.0, 8.76, 10.39], [-1.52, 9.96, 10.52], [-1.52, 7.38, 10.59], [-3.04, 8.56, 12.41], [-0.0, 5.95, 12.5], [-1.52, 7.16, 12.58], [3.04, 4.34, 13.39], [-1.52, 10.11, 14.43], [-1.52, 7.29, 14.51], [-3.04, 7.25, 15.55], [4.56, 4.43, 16.36], [3.04, 5.64, 16.44], [3.04, 3.03, 16.52], [-1.52, 10.01, 18.35], [-1.52, 7.41, 18.44], [-3.04, 8.62, 18.52], [4.56, 5.8, 19.33], [3.04, 5.76, 20.37], [3.04, 2.94, 20.45], [-1.52, 8.71, 21.49], [-0.0, 5.89, 22.3], [-1.52, 7.1, 22.38], [4.56, 4.49, 22.47], [3.07, 5.68, 24.35], [-0.02, 8.89, 24.41], [-1.53, 10.12, 24.48], [-3.11, 7.27, 25.04], [-1.56, 7.19, 26.01], [4.46, 4.46, 26.57], [2.99, 4.07, 27.6], [-1.66, 6.94, 27.79], [-2.91, 8.2, 28.47], [-3.04, 5.63, 28.18], [-4.56, 7.03, 6.5], [1.52, 4.52, 6.52], [-0.0, 5.78, 6.78], [1.52, 2.87, 7.38], [-0.0, 2.85, 8.44], [-0.0, 11.61, 8.67], [1.52, 5.77, 9.68], [3.04, 2.96, 10.39], [1.52, 4.15, 10.52], [1.52, 1.57, 10.59], [0.0, 2.75, 12.41], [-3.04, 5.95, 12.5], [-4.56, 7.16, 12.58], [0.0, 4.34, 13.39], [1.52, 4.3, 14.43], [1.52, 1.48, 14.51], [0.0, 1.44, 15.55], [1.52, 4.43, 16.36], [0.0, 5.64, 16.44], [-0.0, 3.03, 16.52], [1.52, 4.21, 18.35], [1.52, 1.6, 18.44], [0.0, 2.81, 18.52], [1.52, 5.8, 19.33], [-0.0, 5.76, 20.37], [-0.0, 2.94, 20.45], [1.52, 2.9, 21.49], [-3.04, 5.89, 22.3], [-4.56, 7.1, 22.38], [1.52, 4.49, 22.47], [0.06, 5.66, 24.3], [3.02, 3.14, 24.38], [1.51, 4.3, 24.47], [0.01, 1.47, 25.3], [-4.5, 7.26, 26.27], [1.51, 4.35, 26.53], [0.01, 4.49, 27.56], [-4.55, 6.79, 28.15], [-0.24, 3.21, 28.86], [-0.09, 10.18, 29.41], [1.52, 7.03, 6.5], [-4.56, 4.52, 6.52], [-0.0, 11.58, 6.78], [1.52, 8.67, 7.38], [-0.0, 8.66, 8.44], [-0.0, 5.8, 8.67], [-4.56, 5.77, 9.68], [-3.04, 2.96, 10.39], [1.52, 9.96, 10.52], [1.52, 7.38, 10.59], [-0.0, 8.56, 12.41], [3.04, 5.95, 12.5], [1.52, 7.16, 12.58], [0.0, 10.15, 13.39], [1.52, 10.11, 14.43], [1.52, 7.29, 14.51], [-0.0, 7.25, 15.55], [-4.56, 4.43, 16.36], [0.0, 11.45, 16.44], [-0.0, 8.84, 16.52], [1.52, 10.01, 18.35], [1.52, 7.41, 18.44], [0.0, 8.62, 18.52], [-4.56, 5.8, 19.33], [-0.0, 11.56, 20.37], [-0.0, 8.75, 20.45], [1.52, 8.71, 21.49], [3.04, 5.89, 22.3], [1.52, 7.1, 22.38], [-4.56, 4.49, 22.47], [-0.04, 11.49, 24.33], [-3.04, 3.13, 24.71], [1.46, 10.11, 24.43], [0.1, 7.27, 25.21], [1.58, 7.16, 26.33], [1.31, 10.25, 26.42], [-0.1, 9.96, 27.56], [1.62, 7.34, 28.28], [-0.16, 8.15, 27.97], [-0.56, 5.82, 28.83], [4.56, 7.03, 6.5], [-1.52, 4.52, 6.52], [-3.04, 5.78, 6.78], [-1.52, 2.87, 7.38], [3.04, 8.66, 8.44], [3.04, 5.8, 8.67], [-1.52, 5.77, 9.68], [-0.0, 2.96, 10.39], [-1.52, 4.15, 10.52], [-1.52, 1.57, 10.59], [3.04, 8.56, 12.41], [-0.0, 0.14, 12.5], [4.56, 7.16, 12.58], [-3.04, 4.34, 13.39], [-1.52, 4.3, 14.43], [-1.52, 1.48, 14.51], [3.04, 7.25, 15.55], [-1.52, 4.43, 16.36], [-3.04, 5.64, 16.44], [-3.04, 3.03, 16.52], [-1.52, 4.21, 18.35], [-1.52, 1.6, 18.44], [3.04, 8.62, 18.52], [-1.52, 5.8, 19.33], [-3.04, 5.76, 20.37], [-3.04, 2.94, 20.45], [-1.52, 2.9, 21.49], [-0.0, 0.08, 22.3], [4.56, 7.1, 22.38], [-1.52, 4.49, 22.47], [-3.09, 5.62, 24.28], [0.03, 3.05, 24.37], [-1.46, 4.27, 24.41], [3.15, 7.21, 25.37], [-1.42, 1.49, 26.45], [-1.37, 4.48, 26.34], [-3.05, 4.16, 26.98], [-1.32, 1.51, 28.48], [-2.98, 2.94, 28.34], [2.47, 4.76, 29.24], [-0.73, 2.03, 44.7], [-1.95, 4.36, 42.82], [-0.73, 2.05, 40.8], [-1.95, 4.37, 38.74], [-0.74, 2.05, 36.8], [-2.04, 4.45, 34.74], [-0.97, 2.36, 32.61], [-2.05, 4.36, 30.1], [-3.16, 6.68, 44.7], [1.7, 3.2, 42.82], [-3.16, 6.69, 40.8], [1.7, 3.21, 38.74], [-3.17, 6.69, 36.8], [1.65, 3.12, 34.61], [-2.85, 6.72, 32.45], [1.64, 3.05, 30.46], [4.13, 4.36, 44.7], [2.92, 6.68, 42.82], [4.14, 4.37, 40.8], [2.91, 6.69, 38.74], [4.13, 4.37, 36.8], [2.93, 6.62, 34.71], [4.11, 4.15, 32.76], [2.87, 6.4, 30.83], [1.7, 9.0, 44.7], [-5.6, 5.52, 42.82], [1.7, 9.02, 40.8], [-5.6, 5.53, 38.74], [1.7, 9.01, 36.8], [-5.62, 5.56, 34.75], [1.83, 9.04, 32.6], [-5.7, 5.8, 31.02], [0.48, 5.52, 44.7], [-0.73, 7.84, 42.82], [0.49, 5.53, 40.8], [-0.74, 7.85, 38.74], [0.48, 5.53, 36.8], [-0.6, 7.81, 34.7], [0.26, 5.41, 32.57], [-0.47, 8.02, 30.41]], "relaxed_positions_A": [[-1.52, 7.03, 6.5], [4.56, 4.52, 6.52], [3.04, 5.78, 6.78], [-1.52, 8.67, 7.38], [-3.04, 8.66, 8.44], [-3.04, 5.8, 8.67], [4.56, 5.77, 9.68], [-0.0, 8.76, 10.39], [-1.52, 9.96, 10.52], [-1.52, 7.38, 10.59], [-3.04, 8.56, 12.41], [0.0, 5.95, 12.5], [-1.52, 7.16, 12.58], [3.04, 4.34, 13.39], [-1.52, 10.11, 14.43], [-1.52, 7.29, 14.51], [-3.04, 7.25, 15.55], [4.56, 4.43, 16.36], [3.04, 5.64, 16.44], [3.04, 3.03, 16.52], [-1.52, 10.01, 18.35], [-1.52, 7.41, 18.44], [-3.04, 8.62, 18.52], [4.56, 5.8, 19.33], [3.04, 5.76, 20.37], [3.04, 2.94, 20.45], [-1.52, 8.71, 21.49], [0.0, 5.89, 22.3], [-1.52, 7.1, 22.38], [4.56, 4.49, 22.47], [3.07, 5.68, 24.32], [-0.02, 8.88, 24.39], [-1.53, 10.11, 24.5], [-3.1, 7.27, 25.09], [-1.56, 7.15, 26.05], [4.48, 4.46, 26.51], [2.99, 4.17, 27.56], [-1.65, 7.03, 27.87], [-2.99, 8.27, 28.35], [-3.05, 5.71, 28.27], [-4.56, 7.03, 6.5], [1.52, 4.52, 6.52], [-0.0, 5.78, 6.78], [1.52, 2.87, 7.38], [-0.0, 2.85, 8.44], [-0.0, 11.61, 8.67], [1.52, 5.77, 9.68], [3.04, 2.96, 10.39], [1.52, 4.15, 10.52], [1.52, 1.57, 10.59], [0.0, 2.75, 12.41], [-3.04, 5.95, 12.5], [-4.56, 7.16, 12.58], [0.0, 4.34, 13.39], [1.52, 4.3, 14.43], [1.52, 1.48, 14.51], [0.0, 1.44, 15.55], [1.52, 4.43, 16.36], [0.0, 5.64, 16.44], [0.0, 3.03, 16.52], [1.52, 4.21, 18.35], [1.52, 1.6, 18.44], [0.0, 2.81, 18.52], [1.52, 5.8, 19.33], [0.0, 5.76, 20.37], [0.0, 2.94, 20.45], [1.52, 2.9, 21.49], [-3.04, 5.89, 22.3], [-4.56, 7.1, 22.38], [1.52, 4.49, 22.47], [0.05, 5.67, 24.28], [3.02, 3.12, 24.37], [1.51, 4.3, 24.49], [0.0, 1.47, 25.27], [-4.53, 7.23, 26.25], [1.5, 4.39, 26.48], [0.0, 4.51, 27.53], [-4.54, 6.92, 28.18], [-0.18, 3.23, 28.84], [-0.2, 10.26, 29.37], [1.52, 7.03, 6.5], [-4.56, 4.52, 6.52], [-0.0, 11.58, 6.78], [1.52, 8.67, 7.38], [-0.0, 8.66, 8.44], [-0.0, 5.8, 8.67], [-4.56, 5.77, 9.68], [-3.04, 2.96, 10.39], [1.52, 9.96, 10.52], [1.52, 7.38, 10.59], [0.0, 8.56, 12.41], [3.04, 5.95, 12.5], [1.52, 7.16, 12.58], [0.0, 10.15, 13.39], [1.52, 10.11, 14.43], [1.52, 7.29, 14.51], [0.0, 7.25, 15.55], [-4.56, 4.43, 16.36], [0.0, 11.45, 16.44], [0.0, 8.84, 16.52], [1.52, 10.01, 18.35], [1.52, 7.41, 18.44], [0.0, 8.62, 18.52], [-4.56, 5.8, 19.33], [0.0, 11.56, 20.37], [0.0, 8.75, 20.45], [1.52, 8.71, 21.49], [3.04, 5.89, 22.3], [1.52, 7.1, 22.38], [-4.56, 4.49, 22.47], [-0.03, 11.48, 24.3], [-3.04, 3.08, 24.5], [1.48, 10.08, 24.45], [0.09, 7.27, 25.25], [1.59, 7.18, 26.33], [1.36, 10.2, 26.41], [-0.1, 10.0, 27.56], [1.64, 7.38, 28.3], [-0.14, 8.2, 27.99], [-0.52, 5.83, 28.76], [4.56, 7.03, 6.5], [-1.52, 4.52, 6.52], [-3.04, 5.78, 6.78], [-1.52, 2.87, 7.38], [3.04, 8.66, 8.44], [3.04, 5.8, 8.67], [-1.52, 5.77, 9.68], [-0.0, 2.96, 10.39], [-1.52, 4.15, 10.52], [-1.52, 1.57, 10.59], [3.04, 8.56, 12.41], [0.0, 0.14, 12.5], [4.56, 7.16, 12.58], [-3.04, 4.34, 13.39], [-1.52, 4.3, 14.43], [-1.52, 1.48, 14.51], [3.04, 7.25, 15.55], [-1.52, 4.43, 16.36], [-3.04, 5.64, 16.44], [-3.04, 3.03, 16.52], [-1.52, 4.21, 18.35], [-1.52, 1.6, 18.44], [3.04, 8.62, 18.52], [-1.52, 5.8, 19.33], [-3.04, 5.76, 20.37], [-3.04, 2.94, 20.45], [-1.52, 2.9, 21.49], [0.0, 0.08, 22.3], [4.56, 7.1, 22.38], [-1.52, 4.49, 22.47], [-3.08, 5.63, 24.26], [0.03, 3.06, 24.34], [-1.48, 4.25, 24.43], [3.13, 7.24, 25.33], [-1.44, 1.51, 26.39], [-1.43, 4.43, 26.33], [-3.05, 4.25, 27.14], [-1.28, 1.57, 28.45], [-2.93, 2.98, 28.44], [2.53, 4.83, 29.19], [-0.71, 2.08, 44.2], [-1.92, 4.41, 42.32], [-0.7, 2.1, 40.3], [-1.93, 4.42, 38.24], [-0.71, 2.09, 36.3], [-1.98, 4.51, 34.44], [-0.85, 2.29, 32.54], [-1.91, 4.42, 30.18], [-3.14, 6.73, 44.2], [1.72, 3.25, 42.32], [-3.13, 6.74, 40.3], [1.72, 3.26, 38.24], [-3.14, 6.74, 36.3], [1.7, 3.18, 34.35], [-2.75, 6.79, 32.24], [1.71, 3.16, 30.46], [4.16, 4.41, 44.2], [2.94, 6.73, 42.32], [4.16, 4.42, 40.3], [2.94, 6.74, 38.24], [4.15, 4.42, 36.3], [2.92, 6.72, 34.47], [4.16, 4.29, 32.7], [2.98, 6.46, 30.76], [1.73, 9.05, 44.2], [-5.57, 5.57, 42.32], [1.73, 9.06, 40.3], [-5.57, 5.58, 38.24], [1.72, 9.06, 36.3], [-5.55, 5.58, 34.46], [1.99, 9.09, 32.37], [-5.5, 5.78, 30.94], [0.51, 5.57, 44.2], [-0.71, 7.89, 42.32], [0.51, 5.58, 40.3], [-0.71, 7.9, 38.24], [0.5, 5.58, 36.3], [-0.59, 7.9, 34.4], [0.34, 5.52, 32.46], [-0.35, 8.15, 30.46]], "largest_force_eV_per_A": 0.039}, "notes_on_the_results": {"warnings": ["The Fermi level has reached r²SCAN's own conduction band, whose carriers hold it back, so the barriers are less sure. The edges are read just behind the relaxed atoms.", "A negative barrier's size isn't reliable, since the edges were corrected after the charge had settled, and the k-mesh misses the band's extremum. It means that there is little or no barrier, and that the other is about the gap.", "The joined cell has rearranged, moving an atom of O in Ga₂O₃ by 1.8 Å, and another search could end elsewhere.", "The crystals have begun to react or mix, and the values include that. These atoms have lost at least half of their shortest bonds to their own crystal, and are bonded to the other: 2 O of Ga₂O₃ (from Ga to Nd)."]}, "run_times": ["structure search with the learned potential PET-MAD and D3 (200 atoms): 452 s on 16 vCPUs (AMD EPYC).", "r²SCAN+rVV10 potentials and edges of a bulk crystal in our DFT code (10 atoms): 6 s on 16 vCPUs (AMD EPYC).", "HSE06 band edges of a bulk crystal in our DFT code (10 atoms): 10 s on 16 vCPUs (AMD EPYC).", "r²SCAN+rVV10 relaxation of a slab in our DFT code, 3 runs (40 to 200 atoms): 64 to 693 s each on 16 vCPUs (AMD EPYC).", "r²SCAN+rVV10 single point of a slab in our DFT code (200 atoms): 271 s on 60 vCPUs (AMD EPYC).", "r²SCAN+rVV10 single point of a slab in our DFT code, 2 runs (40 to 160 atoms): 34 to 182 s each on 16 vCPUs (AMD EPYC, Intel Xeon)."]}